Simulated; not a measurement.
{"property": "how strain changes a point defect's energies", "host": "4H-SiC", "formula": "SiC", "defect": "Al on a site of Si paired with an interstitial O", "symbol": "Al_Si–O_i", "method": "Plane-wave PAW DFT, in a supercell of 400 sites with one k-point at Γ, Gaussian smearing of 0.01 eV and no symmetry, at 0 K and without vibrations, dispersion or spin–orbit coupling. Each charge starts from its own lowest site, structure and spin, which a search of many sites, rebonded shapes and random moves had found in r²SCAN and HSE06, without strain and with an older build. HSE06 relaxed the atoms to 0.005 eV/Å without strain, and to 0.01 at each strain of the series. DD-r²SCAN and r²SCAN each moved the atoms again, without strain. Each method has its own lattice and elastic constants, and its cutoff's middle is 510 eV in HSE06, 570 eV in DD-r²SCAN and 570 eV in r²SCAN. DD-r²SCAN is a dielectric-dependent global hybrid on r²SCAN, whose 15.1% of exact exchange is the inverse of r²SCAN's optical permittivity. G₀W₀ gives only the slope of the host's gap, on r²SCAN's orbitals and lattice and among 6×6×2 k-points. Each relaxed cell was searched for lower electronic states, with an open shell's net spin held. A strained one starts from the unstrained structure and magnetic order, so another form may come lower under strain. Dipoles come from the stress less the perfect supercell's, averaged over the defect's own symmetry. Charged formation energies have Kumagai and Oba's correction, with r²SCAN's static permittivity and its slope in the strain. Their dipoles take the band edge's own slope, in place of the program's estimated offset.", "known_error": "Against measurements, and as a share of their mean size, HSE06 missed the volumes of 12 dopants in Si, Ge, GaAs and diamond by 20% on average, the pressure shifts of 16 levels in Si, Ge, GaAs and InP by 19%, and the traceless dipoles of 6 defects in Si and diamond by 26%, with every clear sign right. Most of those levels' shifts are largely the band's own. No other host was checked, and so no oxide or nitride.", "definitions": "Strain and stress are positive in tension. The conventional cell's a lies along x and its b in the plane of x and y, and tensors are listed as xx, yy, zz, yz, xz and xy. The elastic dipole is minus the formation energy's slope in the strain, with the atoms' chemical potentials fixed. The relaxation volume is that energy's slope in the pressure, where 1 Å³ is 6.24 meV/GPa. It's the crystal's change of volume at a fixed number of sites. An atom's listed neighbours are only its nearest, and may leave out bonds that are over about a tenth longer. A charged defect's values depend on where its electrons go, and have the Fermi level tied to the valence band's top unless they name the conduction band. Where a strain splits either edge, dipoles and slopes take its mean, while the series takes the highest valence state and the lowest conduction one. Under biaxial strain the crystal is a film on the named plane with a free face, and under uniaxial stress a bar along the named direction with free sides, both by linear elasticity. Slopes are for the printed orientation under each equivalent plane or direction. The series takes at each sign the one that lowers the energy most, as if the defect could turn. Each charge is oriented and turned by itself, so the difference of two charges' printed slopes needn't be a level's. The values hold only for the printed form and its copies under the host's symmetry. Any form on an unlike site or along an unlike bond (basal instead of along c, or the reverse) wasn't strained, though it can lie close in energy and have slopes of the other sign.", "notes": ["By the search it can also take the charge -3, at which it wasn't strained."], "host_crystal": {"space_group": "P6_3mc", "a_b_c_Å": {"HSE06": [3.073, 3.073, 10.056], "DD-r²SCAN": [3.069, 3.069, 10.048], "r²SCAN": [3.078, 3.078, 10.077]}, "volume_per_atom_Å3": {"HSE06": 10.28, "DD-r²SCAN": 10.25, "r²SCAN": 10.33}, "bulk_modulus_GPa": {"HSE06": 232, "DD-r²SCAN": 235, "r²SCAN": 227}, "elastic_constants_in_HSE06_GPa": {"C11": 528, "C12": 115, "C13": 57, "C33": 577, "C44": 171, "C66": 207}, "band_gap_eV": {"HSE06": 3.15, "DD-r²SCAN": 3.51, "r²SCAN": 2.61}, "gap_under_pressure_meV_per_GPa": {"HSE06": 2.3, "DD-r²SCAN": 3.0, "r²SCAN": 2.3, "G₀W₀": 4.4}, "dipole_to_add_per_unit_charge_for_the_conduction_band_in_HSE06_eV": [-2.6, -2.6, 6.8, 0.0, 0.0, 0.0]}, "states": [{"charge": 1, "net_spin_μB": 0, "structure_in_HSE06": {"point_group_within_0.1_Å": "m", "in_words": "One O has 1 C at 1.30 Å, 1 Si at 1.74 Å and 1 Al at 1.94 Å, and lies 0.74 Å from a site of C, which in the perfect crystal has 4 neighbours at a mean 1.88 Å. One Al has 3 C at 1.91 to 1.96 Å and 1 O at 1.94 Å, and lies 0.29 Å from a site of Si, which in the perfect crystal has 4 neighbours at a mean 1.88 Å. One C has 1 O at 1.30 Å and 2 Si at 1.85 Å, and lies 0.57 Å from a site of C, which in the perfect crystal has 4 neighbours at a mean 1.88 Å. The host's other largest moves are Si by 0.35 Å.", "nearest_atoms_Å": ["Al 0.00 1.35 0.47", "C 0.00 -1.15 0.22", "O 0.00 -0.20 -0.69", "Si 0.00 -0.62 -2.37", "Si -1.71 -1.74 0.63", "Si 1.71 -1.74 0.63", "C 1.64 2.03 -0.21", "C -1.64 2.03 -0.21", "C 0.00 0.99 2.40"]}, "Bader_charges_and_volumes_in_HSE06": "O -1.53 e and 10.5 Å³; Al +2.39 e and 4.0 Å³; C -0.49 e and 10.3 Å³; the perfect host's C -2.87 e and 16.3 Å³; the perfect host's Si +2.87 e and 4.3 Å³", "elastic_dipole_eV": {"HSE06": [15.0, 20.7, 19.0, -9.0, 0.0, 0.0], "DD-r²SCAN": [15.0, 20.9, 19.0, -9.4, 0.0, 0.0], "r²SCAN": [14.9, 20.6, 18.4, -9.4, 0.0, 0.0]}, "relaxation_volume_Å3": {"HSE06": 12.6, "DD-r²SCAN": 12.5, "r²SCAN": 12.7}, "relaxation_volume_with_the_Fermi_level_at_the_conduction_band_Å3": {"HSE06": 12.9, "DD-r²SCAN": 13.0, "r²SCAN": 13.1}, "slopes_of_the_formation_energy": {"meV_per_%_of_biaxial_strain": {"(0 0 1)": {"HSE06": -319, "DD-r²SCAN": -324, "r²SCAN": -323}}, "meV_per_%_of_strain_under_uniaxial_stress": {"[1 0 0]": {"HSE06": -91, "DD-r²SCAN": -94, "r²SCAN": -95}, "[1 1 0], [0 1 0]": {"HSE06": -144, "DD-r²SCAN": -147, "r²SCAN": -146}}}}, {"charge": 0, "net_spin_μB": 1, "structure_in_HSE06": {"point_group_within_0.04_Å": "m", "in_words": "One O lies between the sites, with 1 C at 1.36 Å, 1 Si at 1.67 Å and 1 Al at 1.86 Å. One Al has 1 O at 1.86 Å and 3 C at 1.93 to 1.97 Å, and lies 0.20 Å from a site of Si, which in the perfect crystal has 4 neighbours at a mean 1.88 Å. One C has 1 O at 1.36 Å and 2 Si at 1.82 Å, and lies 0.53 Å from a site of C, which in the perfect crystal has 4 neighbours at a mean 1.88 Å. The host's other largest moves are Si by 0.34 Å. The largest moments, in μB, are 0.51 on C and 0.11 on O.", "nearest_atoms_Å": ["Al 0.00 1.26 0.49", "C 0.00 -1.11 0.23", "O 0.00 -0.15 -0.73", "Si 0.00 -0.61 -2.33", "Si -1.66 -1.74 0.63", "Si 1.66 -1.74 0.63", "C 1.64 2.02 -0.18", "C -1.64 2.02 -0.18", "C 0.00 1.01 2.45"]}, "Bader_charges_and_volumes_in_HSE06": "O -1.56 e and 10.2 Å³; Al +2.41 e and 3.9 Å³; C -0.96 e and 11.5 Å³", "elastic_dipole_eV": {"HSE06": [12.7, 20.8, 22.7, -8.7, 0.0, 0.0], "DD-r²SCAN": [12.8, 21.3, 22.9, -9.1, 0.0, 0.0], "r²SCAN": [12.4, 20.5, 22.7, -8.8, 0.0, 0.0]}, "relaxation_volume_Å3": {"HSE06": 13.0, "DD-r²SCAN": 13.0, "r²SCAN": 13.1}, "slopes_of_the_formation_energy": {"meV_per_%_of_biaxial_strain": {"(0 0 1)": {"HSE06": -290, "DD-r²SCAN": -299, "r²SCAN": -288}}, "meV_per_%_of_strain_under_uniaxial_stress": {"[1 0 0]": {"HSE06": -66, "DD-r²SCAN": -68, "r²SCAN": -67}, "[1 1 0], [0 1 0]": {"HSE06": -139, "DD-r²SCAN": -145, "r²SCAN": -140}}}}, {"charge": -1, "net_spin_μB": 0, "structure_in_HSE06": {"point_group_within_0.1_Å": "m", "in_words": "One Al has 4 C at 1.99 to 2.07 Å and 1 O at 2.22 Å, and lies 0.19 Å from a site of Si, which in the perfect crystal has 4 neighbours at a mean 1.88 Å. One O lies between the sites, with 1 C at 1.40 Å and 1 Si at 1.60 Å. The host's other largest moves are Si by 0.47 Å, C by 0.44 Å and C by 0.34 Å.", "nearest_atoms_Å": ["Al 0.00 0.26 1.08", "O 0.00 -0.26 -1.08", "C 0.00 0.78 -2.02", "Si 0.00 -1.85 -1.08", "C -1.61 1.30 0.55", "C 1.61 1.30 0.55", "C 0.00 -1.74 0.74", "C 0.00 0.32 3.15"]}, "Bader_charges_and_volumes_in_HSE06": "Al +2.40 e and 4.1 Å³; O -1.51 e and 10.1 Å³", "elastic_dipole_eV": {"HSE06": [11.8, 34.8, 13.2, -8.1, 0.0, 0.0], "DD-r²SCAN": [11.8, 35.6, 13.2, -8.4, 0.0, 0.0], "r²SCAN": [11.3, 34.8, 12.9, -8.2, 0.0, 0.0]}, "relaxation_volume_Å3": {"HSE06": 13.7, "DD-r²SCAN": 13.8, "r²SCAN": 13.8}, "relaxation_volume_with_the_Fermi_level_at_the_conduction_band_Å3": {"HSE06": 13.4, "DD-r²SCAN": 13.3, "r²SCAN": 13.5}, "slopes_of_the_formation_energy": {"meV_per_%_of_biaxial_strain": {"(0 0 1)": {"HSE06": -439, "DD-r²SCAN": -450, "r²SCAN": -438}}, "meV_per_%_of_strain_under_uniaxial_stress": {"[1 0 0]": {"HSE06": -35, "DD-r²SCAN": -36, "r²SCAN": -35}, "[1 1 0], [0 1 0]": {"HSE06": -243, "DD-r²SCAN": -251, "r²SCAN": -246}}}}], "levels": [{"transition": "(+1/0)", "notes": ["In r²SCAN it lies outside the gap."], "above_the_valence_band_eV": {"HSE06": 0.27, "DD-r²SCAN": 0.27, "r²SCAN": -0.07}, "growth_of_its_distance_from_the_valence_band_meV_per_GPa": {"HSE06": 2, "DD-r²SCAN": 3, "r²SCAN": 3}, "growth_of_its_distance_from_the_conduction_band_meV_per_GPa": {"HSE06": 0, "DD-r²SCAN": 0, "r²SCAN": 0}}, {"transition": "(0/-1)", "above_the_valence_band_eV": {"HSE06": 1.36, "DD-r²SCAN": 1.58, "r²SCAN": 1.03}, "growth_of_its_distance_from_the_valence_band_meV_per_GPa": {"HSE06": 5, "DD-r²SCAN": 5, "r²SCAN": 5}, "growth_of_its_distance_from_the_conduction_band_meV_per_GPa": {"HSE06": -3, "DD-r²SCAN": -2, "r²SCAN": -2}}], "agreement_of_the_methods": "Each of the defect's volumes and slopes has 3 methods. Of the 15 that aren't close to zero, they agree on every sign, and their range is a median 3% of the largest size. They agree on the order of the charges' volumes.", "series_in_HSE06": {"hydrostatic_pressure": {"volume_change_%": [-1.5, 0.0, 1.5], "pressure_GPa": [3.6, 0.0, -3.38], "band_gap_eV": [3.153, 3.146, 3.138], "charge_+1": {"change_in_formation_energy_meV": [277, 0, -269], "the_same_at_the_conduction_band_meV": [284, 0, -277], "mean_distance_from_O_to_its_1_nearest_C_Å": [1.304, 1.305, 1.306], "mean_distance_from_Al_to_its_3_nearest_C_Å": [1.916, 1.925, 1.935]}, "charge_0": {"change_in_formation_energy_meV": [286, 0, -278], "mean_distance_from_O_to_its_1_nearest_C_Å": [1.358, 1.361, 1.364], "mean_distance_from_Al_to_its_1_nearest_O_Å": [1.85, 1.86, 1.869]}, "charge_-1": {"change_in_formation_energy_meV": [302, 0, -296], "mean_distance_from_Al_to_its_4_nearest_C_Å": [2.009, 2.021, 2.032], "mean_distance_from_O_to_its_1_nearest_C_Å": [1.397, 1.399, 1.401]}, "(+1/0)_above_the_valence_band_eV": [0.278, 0.269, 0.261], "(0/-1)_above_the_valence_band_eV": [1.376, 1.36, 1.342]}, "biaxial_strain_on_(0 0 1)": {"strain_%": [-2.0, -1.0, 0.0, 1.0, 2.0], "stress_GPa": [-13.7, -6.58, 0.0, 6.06, 11.62], "volume_change_per_unit_strain": 1.8, "band_gap_eV": [2.986, 3.073, 3.146, 3.145, 3.042], "rise_of_the_valence_top_beyond_its_mean_slope_meV": [13, 3, 0, 64, 161], "charge_+1": {"change_in_formation_energy_meV": [632, 318, 0, -260, -492], "the_same_at_the_conduction_band_meV": [472, 245, 0, -261, -596], "mean_distance_from_O_to_its_1_nearest_C_Å": [1.299, 1.302, 1.305, 1.307, 1.31], "mean_distance_from_Al_to_its_3_nearest_C_Å": [1.907, 1.916, 1.925, 1.935, 1.944]}, "charge_0": {"change_in_formation_energy_meV": [535, 279, 0, -300, -612], "mean_distance_from_O_to_its_1_nearest_C_Å": [1.351, 1.356, 1.361, 1.365, 1.37], "mean_distance_from_Al_to_its_1_nearest_O_Å": [1.891, 1.872, 1.86, 1.853, 1.852]}, "charge_-1": {"change_in_formation_energy_meV": [881, 440, 0, -498, -1019], "mean_distance_from_Al_to_its_4_nearest_C_Å": [1.989, 2.004, 2.021, 2.037, 2.053], "mean_distance_from_O_to_its_1_nearest_C_Å": [1.396, 1.397, 1.399, 1.401, 1.403]}, "(+1/0)_above_the_valence_band_eV": [0.172, 0.231, 0.269, 0.23, 0.15], "(0/-1)_above_the_valence_band_eV": [1.706, 1.521, 1.36, 1.161, 0.952]}, "uniaxial_stress_along_[1 0 0]_unless_another_is_named": {"strain_%": [-1.0, 0.0, 1.0], "stress_GPa": [-5.12, 0.0, 4.87], "volume_change_per_unit_strain": 0.71, "band_gap_eV": [3.04, 3.146, 3.069], "rise_of_the_valence_top_beyond_its_mean_slope_meV": [55, 0, 50], "charge_+1": {"direction": ["[1 0 0]", null, "[1 1 0]"], "change_in_formation_energy_meV": [145, 0, -101], "the_same_at_the_conduction_band_meV": [39, 0, -178], "mean_distance_from_O_to_its_1_nearest_C_Å": [1.304, 1.305, 1.306], "mean_distance_from_Al_to_its_3_nearest_C_Å": [1.919, 1.925, 1.928]}, "charge_0": {"direction": ["[1 0 0]", null, "[1 1 0]"], "change_in_formation_energy_meV": [65, 0, -145], "mean_distance_from_O_to_its_1_nearest_C_Å": [1.359, 1.361, 1.363], "mean_distance_from_Al_to_its_1_nearest_O_Å": [1.861, 1.86, 1.856]}, "charge_-1": {"direction": ["[1 0 0]", null, "[1 1 0]"], "change_in_formation_energy_meV": [-22, 0, -293], "mean_distance_from_Al_to_its_4_nearest_C_Å": [2.014, 2.021, 2.027], "mean_distance_from_O_to_its_1_nearest_C_Å": [1.398, 1.399, 1.4]}, "(+1/0)_above_the_valence_band_eV": [0.189, 0.269, 0.225], "(0/-1)_above_the_valence_band_eV": [1.272, 1.36, 1.211]}}, "run_times": ["HSE06 relaxation and search for lower states of the perfect supercell, in the DFT code (400 atoms): 40 s on one H200.", "HSE06 relaxation and search for lower states, in the DFT code, 3 runs (401 atoms): 43 to 61 s each on one H100.", "HSE06 relaxations and searches for lower states under strain of the perfect supercell, in the DFT code, 2 runs (400 atoms): 72 to 78 s each on one H200.", "HSE06 relaxations and searches for lower states under strain of the perfect supercell, in the DFT code, 2 runs (400 atoms): 73 to 140 s each on one H100.", "HSE06 relaxations and searches for lower states under strain, in the DFT code, 3 runs (401 atoms): 279 to 363 s each on one H100.", "DD-r²SCAN relaxation and search for lower states of the perfect supercell, in the DFT code (400 atoms): 55 s on one H200.", "DD-r²SCAN relaxation and search for lower states, in the DFT code, 3 runs (401 atoms): 53 to 71 s each on one H100.", "r²SCAN relaxation and search for lower states of the perfect supercell, in the DFT code (400 atoms): 135 s on 16 vCPUs (AMD EPYC).", "r²SCAN relaxation and search for lower states, in the DFT code, 3 runs (401 atoms): 181 to 445 s each on 16 vCPUs (AMD EPYC, AMD EPYC 9755, Intel Xeon 6975P-C)."]}